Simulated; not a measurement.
{"material": "Pnma Ba₃GeO(010) on P-43m Cu₃NbS₄(100)", "family": "junctions of semiconductors and insulators", "design": {"substrate": "Cu3NbS4", "film": "Ba3GeO", "fit": 1}, "method": "One abrupt interface between two stoichiometric slabs in vacuum, at 0 K, with the film strained to the substrate. Indices are on the axes of each space group's standard setting. Each crystal was relaxed beforehand in r²SCAN+rVV10 in VASP. The learned potential PET-MAD ranked its faces and endings, and with D3 chose the arrangement, and but for magnetic metals and some other magnets set the film's thinning and inner displacements and each slab's far face, which DFT holds as they are. r²SCAN+rVV10 in our DFT code (PAW, 480 eV, dipole correction) relaxed up to 6 Å on each side of the interface, and the same atoms of each slab alone, for up to three pairs of endings. The values are those of the pair with the highest work of separation less the cost of its two cuts, which is the potential's less what the bare slabs gain in DFT. That pair's bare substrate is then looked up in a table, made once beforehand, of the slabs that this library's calculations relaxed for the same cut of that face. The lowest in the same cell and on the same k-mesh is taken, unless one on another mesh, or in a smaller cell that tiles this one, is clearly lower. Any with more paired anions is passed over. The table's slab is run as it stands, in this cell and on this k-mesh, and here it's 0.27 J/m² lower than the search's own. So the work of separation, the substrate's bare levels and the dipole are that slab's. The bare film is the search's own, and may not be its lowest. The field that carries the joined cell's band edges to the interface is still fitted with the search's own slab. Band edges are those of the unstrained bulk crystals in HSE06, plus any spin–orbit shift, lined up by the atoms' potentials in each slab's middle, and followed to the interface along any field there. The spin–orbit shifts of Cu₃NbS₄ and Ba₃GeO are from r²SCAN in VASP. For Ba₃GeO, VASP's first run ended with a residual of over 0.02 in its density, so the shifts are a second's, which left the kinetic energy's density unmixed.", "check_against_measurements": {"summary": "The valence offsets were compared with published measurements on 103 pairs, whatever face was measured, and the conduction offsets on 40, many of them derived from measured gaps. They were 0.91 and 0.93 eV off (root mean square). Half of the valence offsets were within 0.38 eV, but 19 missed by over 1 eV, and the worst by 3.9 eV. Sorted afterwards, those with a face that is said to be made neutral by a partly filled plane, or with a warning of a field, did no better than predicting no change, and those with a gap of over 6 eV were about 1.2 eV off. The work and the dipole are unchecked. About a fifth of the library was added after this comparison: most of its magnets, ordered alloys and semimetals, every crystal of over 24 atoms, and those with Pr, Nd or a noble gas.", "properties": {"valence offset": {"bar": "missed, with a mean error in a change of 0.92 eV, against a bar of 0.35 and 1.76 for predicting no change", "least_change_taken_as_resolved": "0.95 eV"}, "conduction offset": {"bar": "missed, with a mean error in a change of 0.70 eV, against a bar of 0.35 and 1.42 for predicting no change", "least_change_taken_as_resolved": "0.95 eV"}}}, "warnings": ["Nothing tests how far the two crystals would react in time, or whether this interface could be grown. Other faces, endings or oxygen contents can give very different values."], "caution": "Some of these results are doubtful; see the notes after them.", "substrate": {"formula": "Cu3NbS4", "space_group": "P-43m", "lattice_lengths_A": [5.448, 5.448, 5.448], "face": "(100)", "cells_in_the_ending": 2, "outer_planes_before_relaxing": "Cu, S₄ at 1.4 Å, Cu₄Nb₂ at 2.7 Å", "on_the_relaxed_bare_face": "each element's outermost atom lies at a depth of 0.0 Å for S, 1.2 Å for Nb and 1.3 Å for Cu", "hse06_gap_eV": 2.58, "r2scan_rvv10_gap_without_spin_orbit_coupling_eV": 1.81, "spin_orbit_coupling_included": true, "bare_ionisation_energy_eV": 6.72, "bare_electron_affinity_eV": 4.14}, "film": {"formula": "Ba3GeO", "space_group": "Pnma", "lattice_lengths_A": [7.586, 10.701, 7.507], "face": "(010)", "cells_in_the_ending": 1, "outer_planes_before_relaxing": "O, Ba₂ at 0.4 Å, Ba₂Ge₂ at 2.7 Å (the cut goes through a plane of O₂, and leaves it partly filled, with O)", "on_the_relaxed_bare_face": "each element's outermost atom lies at a depth of 0.0 Å for O, 0.1 Å for Ba and 2.3 Å for Ge", "note": "The lattice lengths are the unstrained crystal's, and the bare levels the strained film's.", "hse06_gap_eV": 0.58, "r2scan_rvv10_gap_without_spin_orbit_coupling_eV": 0.47, "spin_orbit_coupling_included": true, "bare_ionisation_energy_eV": 2.04, "bare_electron_affinity_eV": 1.47}, "fit": "1 cell of Ba₃GeO(010) on 2 of Cu₃NbS₄(100), with [001] along [011], in 59.4 Å² and 114 atoms; the film is strained by +2.6% and +1.6% in the plane and −1.5% along its normal", "values": {"valence_offset_eV": null, "conduction_offset_eV": null, "work_of_separation_J_per_m2": 0.94, "shortest_distance_across_A": 1.83, "interface_dipole_eV": null, "alignment": null}, "standard_errors": {}, "definitions": {"valence_offset_eV": "The film's valence edge less the substrate's.", "conduction_offset_eV": "The film's conduction edge less the substrate's.", "work_of_separation_J_per_m2": "The energy to part the interface into two relaxed slabs, with the film still strained.", "shortest_distance_across_A": "The shortest distance between an atom of the substrate and one of the film.", "interface_dipole_eV": "How far joining raises the film's levels against the substrate's, from where a common vacuum level puts them."}, "search": ["the learned potential PET-MAD, with D3's dispersion, relaxed 32 placings, and has a work of separation of 1.42 J/m² for this one, against its own bare slabs", "Cu₃NbS₄(100) is made neutral by a partly filled outer plane, and ends, before relaxing and in 2 cells of its face, in Cu, S₄ at 1.4 Å, Cu₄Nb₂ at 2.7 Å", "Ba₃GeO ends, before relaxing and in one cell of its face, in O, Ba₂ at 0.4 Å, Ba₂Ge₂ at 2.7 Å (the cut goes through a plane of O₂, and leaves it partly filled, with O)"], "other_endings": [], "bonding": "shortest distance across 1.83 Å (O–Cu, the film's atom first); contacts within 1.17 times their covalent radii and 0.7 Å of both atoms' shortest: O–Cu 1.7 per nm² at 1.83 Å, Ba–S 10.1 per nm² at 3.10–3.64 Å, Ba–Cu 1.7 per nm² at 3.68 Å", "structure": {"cell_A": [[5.448, 5.448, 0.0], [-5.448, 5.448, 0.0], [0.0, 0.0, 61.44]], "symbols": "Cu S S S S Cu Cu Nb Cu Cu Nb S S S S Cu Cu S S S S Cu Cu Nb Cu Cu Nb S S S S Cu Cu S S S S Cu Cu Nb Cu Cu Nb S S S S Cu Cu S S S S Cu Cu Nb Cu Cu Nb S S S S Cu O Ba Ba Ba Ba Ge Ge Ba Ba O O Ba Ba Ba Ba Ge Ge Ba Ba O O Ba Ba Ba Ba Ge Ge Ba Ba O O Ba Ba Ba Ba Ge Ge Ba Ba O O Ba Ba Ba Ba Ge Ge Ba Ba O", "substrate_atoms": 64, "positions_from_the_learned_potential_A": [[2.72, 2.73, 6.62], [-1.37, 9.52, 7.78], [1.38, 1.38, 7.78], [-1.33, 4.11, 7.78], [1.34, 6.79, 7.78], [0.01, 8.11, 9.11], [2.66, 5.45, 9.11], [-2.72, 8.17, 9.15], [0.0, 2.78, 9.11], [-2.66, 5.45, 9.11], [-2.72, 2.73, 8.96], [1.39, 4.05, 10.47], [-1.39, 6.84, 10.47], [1.41, 9.49, 10.36], [4.04, 6.85, 10.36], [2.72, 2.72, 11.83], [-2.72, 2.72, 11.76], [-1.39, 9.51, 13.19], [1.39, 1.39, 13.19], [-1.39, 4.06, 13.19], [1.39, 6.84, 13.19], [0.0, 8.17, 14.52], [2.72, 5.45, 14.52], [2.72, 2.72, 14.52], [0.0, 2.72, 14.52], [-2.72, 5.45, 14.52], [2.72, 8.17, 14.52], [1.39, 4.06, 15.85], [-1.39, 6.84, 15.85], [-4.06, 4.06, 15.85], [-1.39, 1.39, 15.85], [2.72, 2.72, 17.24], [2.72, 8.17, 17.24], [-1.39, 9.51, 18.63], [1.39, 1.39, 18.63], [-1.39, 4.06, 18.63], [1.39, 6.84, 18.63], [0.0, 8.17, 19.97], [2.72, 5.45, 19.97], [2.72, 2.72, 19.97], [0.0, 2.72, 19.97], [-2.72, 5.45, 19.97], [2.72, 8.17, 19.97], [1.39, 4.06, 21.3], [-1.39, 6.84, 21.3], [-4.06, 4.06, 21.3], [-1.39, 1.39, 21.3], [-2.72, 8.15, 22.66], [-2.73, 2.75, 22.7], [-1.36, 9.46, 24.03], [-4.02, 6.78, 24.04], [-1.45, 4.1, 24.07], [1.38, 6.9, 24.08], [-0.0, 8.18, 25.43], [2.79, 5.48, 25.21], [2.69, 2.74, 25.36], [-0.01, 2.73, 25.18], [-2.7, 5.46, 25.44], [-2.72, 2.73, 25.45], [1.3, 4.16, 26.51], [-1.45, 6.93, 26.8], [1.36, 9.48, 26.9], [-1.24, 1.34, 26.57], [1.66, 7.6, 28.01], [1.37, 6.31, 54.82], [-0.94, 6.43, 54.67], [2.05, 4.13, 54.77], [-4.49, 6.33, 52.57], [2.11, 7.46, 52.76], [-0.66, 3.9, 52.58], [-0.99, 9.16, 52.5], [1.99, 4.04, 50.38], [-1.08, 6.34, 50.4], [-3.91, 6.63, 50.05], [1.66, 6.76, 49.96], [1.19, 9.43, 49.57], [-1.14, 1.65, 49.57], [-3.37, 7.02, 47.33], [1.25, 6.22, 47.33], [-1.36, 4.13, 47.33], [4.16, 4.18, 47.32], [-1.14, 1.64, 45.09], [1.19, 9.43, 45.08], [1.58, 6.71, 44.69], [-3.87, 6.7, 44.69], [-1.14, 6.32, 44.3], [1.97, 3.98, 44.3], [-4.36, 6.39, 42.06], [1.91, 7.19, 42.06], [-0.92, 3.83, 42.06], [-1.01, 9.23, 42.06], [1.97, 3.98, 39.81], [-1.14, 6.31, 39.82], [-3.86, 6.7, 39.43], [1.58, 6.71, 39.43], [1.19, 9.43, 39.03], [-1.14, 1.65, 39.03], [-3.37, 7.02, 36.79], [1.25, 6.22, 36.79], [-1.36, 4.13, 36.79], [4.16, 4.18, 36.79], [-1.14, 1.64, 34.55], [1.19, 9.43, 34.55], [1.59, 6.7, 34.21], [-3.87, 6.69, 34.1], [-1.13, 6.36, 33.78], [1.98, 4.05, 33.72], [-4.3, 6.47, 31.52], [1.85, 7.27, 31.39], [-0.97, 3.79, 31.92], [-0.9, 9.28, 31.76], [3.65, 4.54, 28.66], [-0.52, 4.92, 28.92], [1.67, 6.15, 29.14]], "relaxed_positions_A": [[2.72, 2.73, 6.62], [-1.37, 9.52, 7.78], [1.38, 1.38, 7.78], [-1.33, 4.11, 7.78], [1.34, 6.79, 7.78], [0.01, 8.11, 9.11], [2.66, 5.45, 9.11], [-2.72, 8.17, 9.15], [0.0, 2.78, 9.11], [-2.66, 5.45, 9.11], [-2.72, 2.73, 8.96], [1.39, 4.05, 10.47], [-1.39, 6.84, 10.47], [1.41, 9.49, 10.36], [4.04, 6.85, 10.36], [2.72, 2.72, 11.83], [-2.72, 2.72, 11.76], [-1.39, 9.51, 13.19], [1.39, 1.39, 13.19], [-1.39, 4.06, 13.19], [1.39, 6.84, 13.19], [0.0, 8.17, 14.52], [2.72, 5.45, 14.52], [2.72, 2.72, 14.52], [0.0, 2.72, 14.52], [-2.72, 5.45, 14.52], [2.72, 8.17, 14.52], [1.39, 4.06, 15.85], [-1.39, 6.84, 15.85], [-4.06, 4.06, 15.85], [-1.39, 1.39, 15.85], [2.72, 2.72, 17.24], [2.72, 8.17, 17.24], [-1.39, 9.51, 18.63], [1.39, 1.39, 18.63], [-1.39, 4.06, 18.63], [1.39, 6.84, 18.63], [0.0, 8.17, 19.97], [2.72, 5.45, 19.97], [2.72, 2.72, 19.97], [0.0, 2.72, 19.97], [-2.72, 5.45, 19.97], [2.72, 8.17, 19.97], [1.39, 4.06, 21.3], [-1.39, 6.84, 21.3], [-4.06, 4.06, 21.3], [-1.39, 1.39, 21.3], [-2.71, 8.15, 22.67], [-2.74, 2.76, 22.71], [-1.36, 9.47, 24.04], [-4.03, 6.79, 24.03], [-1.45, 4.11, 24.06], [1.39, 6.91, 24.09], [-0.02, 8.19, 25.46], [2.78, 5.48, 25.26], [2.69, 2.75, 25.38], [-0.01, 2.73, 25.17], [-2.69, 5.48, 25.45], [-2.72, 2.76, 25.48], [1.29, 4.16, 26.51], [-1.45, 6.94, 26.81], [1.33, 9.48, 26.93], [-1.23, 1.37, 26.58], [1.61, 7.63, 28.05], [1.42, 6.25, 54.82], [-0.88, 6.36, 54.67], [2.1, 4.07, 54.77], [-4.44, 6.27, 52.57], [2.16, 7.4, 52.76], [-0.61, 3.83, 52.58], [-0.94, 9.09, 52.5], [2.04, 3.97, 50.38], [-1.03, 6.27, 50.4], [-3.85, 6.57, 50.05], [1.71, 6.69, 49.96], [1.24, 9.36, 49.57], [-1.09, 1.58, 49.57], [-3.32, 6.95, 47.33], [1.31, 6.16, 47.32], [-1.31, 4.06, 47.32], [4.22, 4.11, 47.32], [-1.09, 1.58, 45.09], [1.24, 9.36, 45.08], [1.64, 6.64, 44.69], [-3.81, 6.63, 44.69], [-1.09, 6.25, 44.3], [2.02, 3.92, 44.3], [-4.31, 6.32, 42.06], [1.96, 7.13, 42.06], [-0.86, 3.77, 42.06], [-0.95, 9.16, 42.06], [2.02, 3.92, 39.81], [-1.09, 6.25, 39.82], [-3.81, 6.64, 39.42], [1.63, 6.64, 39.42], [1.24, 9.36, 39.03], [-1.09, 1.58, 39.03], [-3.32, 6.95, 36.79], [1.31, 6.16, 36.79], [-1.31, 4.06, 36.79], [4.22, 4.11, 36.79], [-1.09, 1.58, 34.55], [1.24, 9.36, 34.55], [1.6, 6.66, 34.19], [-3.84, 6.66, 34.08], [-1.11, 6.36, 33.8], [1.94, 4.01, 33.75], [-4.18, 6.44, 31.54], [1.85, 7.18, 31.43], [-0.99, 3.74, 31.91], [-0.91, 9.28, 31.76], [3.65, 4.57, 28.72], [-0.53, 4.91, 28.97], [1.66, 6.14, 29.11]], "largest_force_eV_per_A": 0.02}, "notes_on_the_results": {"warnings": ["Cu₃NbS₄'s bare levels, and so the dipole, are those of its partly filled plane, and may be far from a real surface's. So may the line-up, where the crystals hardly bond.", "Ba₃GeO's bare levels, and so the dipole, are those of its partly filled plane, and may be far from a real surface's. So may the line-up, where the crystals hardly bond.", "The joined cell has next to no gap in r²SCAN, so the offsets depend on how the states there are filled.", "The joined cell has rearranged, moving an atom of Cu in Cu₃NbS₄ by 1.2 Å and an atom of Ba in Ba₃GeO by 1.8 Å, and another search could end elsewhere.", "The crystals have begun to react or mix, and the values include that. These atoms have lost at least half of their shortest bonds to their own crystal, and are bonded to the other: 1 Cu of Cu₃NbS₄ (from S to O).", "Alone, the slab of Cu₃NbS₄ has rearranged, moving an atom of Cu by 3.9 Å. Its bare levels are that slab's, and the work is measured against it.", "The method joins the film to the table's slab again only where under 0.5 J/m² of work is left, so this joined cell is the search's own, and may not be the lowest. A lower one would have a higher work, and could have another line-up and dipole.", "The comparison with measurements had each search's own bare slabs and joined cell, so it doesn't test a work that is found this way."], "why_null": "Values of valence_offset_eV, conduction_offset_eV, interface_dipole_eV and alignment that aren't known to be sound are left out."}, "run_times": ["structure search with the learned potential PET-MAD and D3 (114 atoms): 191 s on 16 vCPUs (Intel Xeon).", "r²SCAN+rVV10 potentials and edges of a bulk crystal in our DFT code, 2 runs (8 to 20 atoms): 8 to 20 s each on 16 vCPUs (Intel Xeon).", "HSE06 band edges of a bulk crystal in our DFT code (8 atoms): 28 s on 16 vCPUs (AMD EPYC).", "HSE06 band edges of a bulk crystal in our DFT code (20 atoms): 7 s on 60 vCPUs (AMD EPYC).", "r²SCAN+rVV10 relaxation of a slab in our DFT code, 3 runs (50 to 114 atoms): 62 to 695 s each on 16 vCPUs (AMD EPYC, Intel Xeon).", "r²SCAN+rVV10 single point of a slab in our DFT code, 3 runs (50 to 114 atoms): 53 to 869 s each on 16 vCPUs (AMD EPYC, Intel Xeon).", "r²SCAN+rVV10 single point of the table's slab in our DFT code (64 atoms): 85 s on 16 vCPUs (Intel Xeon).", "HSE06 band edges of Cu₃NbS₄, at listed points and over the zone, in our DFT code (8 atoms): 17 s on 16 vCPUs (AMD EPYC).", "HSE06 band edges of Ba₃GeO, at listed points and over the zone, in our DFT code (20 atoms): 30 s on 16 vCPUs (AMD EPYC)."]}